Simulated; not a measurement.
{"material": "P6₃/mmc MnBi(10-10) on F-43m ZrCoBi(110)", "family": "metals on semiconductors and insulators", "design": {"substrate": "ZrCoBi", "film": "MnBi", "fit": 1}, "method": "One abrupt interface between two stoichiometric slabs in vacuum, at 0 K, with the film strained to the substrate. Indices are on the axes of each space group's standard setting. Each crystal was relaxed beforehand in r²SCAN+rVV10 in VASP. The learned potential PET-MAD ranked its faces and endings, and with D3 chose the arrangement, and but for magnetic metals and some other magnets set the film's thinning and inner displacements and each slab's far face, which DFT holds as they are. r²SCAN+rVV10 in our DFT code (PAW, 480 eV, dipole correction) relaxed up to 6 Å on each side of the interface, and the same atoms of each slab alone, for up to three pairs of endings. The values are those of the pair with the highest work of separation less the cost of its two cuts, which is the potential's less what the bare slabs gain in DFT. Band edges are those of the unstrained bulk crystals in HSE06, plus any spin–orbit shift from r²SCAN in VASP, lined up by the atoms' potentials in each slab's middle, and followed to the interface along any field there.", "check_against_measurements": {"summary": "The barriers were compared with published measurements on 249 pairs, whatever face was measured and with a pair's two barriers related by its measured gap, and were 0.45 eV off for electrons and 0.53 for holes (root mean square), with the largest misses on wide gaps. Their differences between two substrates under one metal beat predicting none, though for electrons only narrowly without the gaps of over 5 eV, but those between two metals on one substrate didn't: they were 0.44 eV off against 0.38, though 70% of those measured at 0.2 eV or more had the right sign. The works were compared with those of 62 pairs, mostly from liquid drops on ceramics or glass and then raised by 28% (the median by which the solid metals' calculated surface energies exceed their liquids' measured surface tensions), and were 0.76 J/m² too high on average, most of all on nitrides, SiC and diamond, and their differences were worse than predicting none (1.04 against 0.54 J/m²). The dipole is unchecked. Where two metals' barriers were calculated to differ by 0.65 eV or more, the measured difference was typically a third of that, so a ranking of metals is the calculation's, and may not hold in real contacts. The 25 electron barriers that were calculated at 0.6 eV or less, with 1.5 eV or more for holes, were 0.5 eV too low on average. About a fifth of the library was added after this comparison: most of its magnets, ordered alloys and semimetals, every crystal of over 24 atoms, and those with Pr, Nd or a noble gas. Eleven electron barriers with those metals, seven of them Cr's, were then 0.77 eV off, or 0.43 without Cr on BN, which was 2.2 eV too low. Three more were stopped unfinished.", "properties": {"electron barrier": {"bar": "missed, with an error in a change of substrate of 0.63 eV, against a bar of 0.40 and 1.31 for predicting no change", "least_change_taken_as_resolved": "0.65 eV"}, "hole barrier": {"bar": "missed, with an error in a change of substrate of 0.80 eV, against a bar of 0.40 and 1.71 for predicting no change", "least_change_taken_as_resolved": "0.8 eV"}}, "failed": {"a barrier's change between two metals on one substrate": "an error of 0.44 eV, against a bar of 0.40 and 0.38 for predicting no change", "work of separation": "an error in a change of 1.04 J/m², against a bar of 0.45 and 0.54 for predicting no change"}}, "known_limit": "Against measurements of liquid metals on crystals with a gap, this method's works of separation did worse than predicting no change. They are those of ideal, clean faces, and can be many times the measured ones, above all on diamond, SiC and nitrides. Our DFT code often warns that a k-mesh, which is shifted off Γ, lacks the crystal's symmetry. For 107 bulk crystals with that warning, the HSE06 gaps were within 0.1 eV of VASP's. Its effect on the slabs is untested.", "warnings": ["r²SCAN often makes a magnetic metal's moments too large, as it may MnBi's.", "Nothing tests how far the two crystals would react in time, or whether this interface could be grown. Other faces, endings or oxygen contents can give very different values."], "caution": "Some of these results are doubtful; see the notes after them.", "substrate": {"formula": "ZrCoBi", "space_group": "F-43m", "lattice_lengths_A": [6.167, 6.167, 6.167], "face": "(110)", "cells_in_the_ending": 1, "outer_planes_before_relaxing": "ZrCoBi, ZrCoBi at 2.2 Å", "on_the_relaxed_bare_face": "each element's outermost atom lies at a depth of 0.0 Å for Bi, 0.4 Å for Zr and 0.5 Å for Co", "hse06_gap_eV": 1.3, "r2scan_rvv10_gap_without_spin_orbit_coupling_eV": 1.14, "spin_orbit_coupling_included": true, "bare_ionisation_energy_eV": 4.49, "bare_electron_affinity_eV": 3.2}, "film": {"formula": "MnBi", "space_group": "P6_3/mmc", "lattice_lengths_A": [4.28, 4.28, 5.998], "face": "(10-10)", "cells_in_the_ending": 1, "outer_planes_before_relaxing": "Bi, Mn₂ at 1.2 Å, Bi at 2.5 Å", "on_the_relaxed_bare_face": "each element's outermost atom lies at a depth of 0.0 Å for Bi and 1.2 Å for Mn", "note": "The lattice lengths are the unstrained crystal's, and the bare levels the strained film's.", "bare_work_function_eV": 4.42}, "fit": "1 cell of MnBi(10-10) on 1 of ZrCoBi(110), with [1-210] along [1-10], in 26.9 Å² and 49 atoms; the film is strained by +2.8% and +1.9% in the plane and −2.6% along its normal", "values": {"electron_barrier_eV": 0.68, "hole_barrier_eV": 0.61, "work_of_separation_J_per_m2": 2.01, "shortest_distance_across_A": 2.66, "interface_dipole_eV": 0.53}, "standard_errors": {}, "definitions": {"electron_barrier_eV": "The substrate's conduction edge less the Fermi level.", "hole_barrier_eV": "The Fermi level less the substrate's valence edge.", "work_of_separation_J_per_m2": "The energy to part the interface into two relaxed slabs, with the film still strained.", "shortest_distance_across_A": "The shortest distance between an atom of the substrate and one of the film.", "interface_dipole_eV": "How far joining raises the film's levels against the substrate's, from where a common vacuum level puts them."}, "search": ["the learned potential PET-MAD, with D3's dispersion, relaxed 32 placings, and has a work of separation of 2.48 J/m² for this one", "ZrCoBi ends, before relaxing and in one cell of its face, in ZrCoBi, ZrCoBi at 2.2 Å", "MnBi ends, before relaxing and in one cell of its face, in Bi, Mn₂ at 1.2 Å, Bi at 2.5 Å", "the potential has no spin, and was given Ti in place of Mn", "in the search, magnetic MnBi kept its bulk's structure throughout"], "other_endings": [], "bonding": "shortest distance across 2.66 Å (Bi–Co, the film's atom first); contacts within 1.17 times their covalent radii and 0.7 Å of both atoms' shortest: Bi–Co 3.7 per nm² at 2.66 Å, Bi–Zr 7.4 per nm² at 3.05 Å, Mn–Bi 7.4 per nm² at 3.06–3.15 Å, Mn–Zr 7.4 per nm² at 3.35–3.45 Å", "magnetism": ["bulk MnBi is ferromagnetic, with 4.0 µB on Mn and 3.9 µB for each formula unit, which came lowest from 6 collinear starts in VASP's r²SCAN before it was relaxed, by 113 meV for each magnetic atom; longer and non-collinear orders weren't tried, and the real crystal's may differ", "in our DFT code's spheres, which differ from VASP's, its magnetic atoms nearest the interface have 4.1 µB on Mn, against 4.2 µB on Mn at the bare face; inside the slab they have 4.1 µB on Mn", "with spins started as in the bulk, the joined cell has 31.7 µB, and its parts 32.0"], "moments_of_the_structures_atoms_bohr_magnetons": [-0.18, 0.78, 0.0, -0.07, -0.08, -0.0, 0.0, -0.04, -0.0, -0.0, -0.0, -0.0, -0.0, 0.0, 0.0, -0.0, 0.0, -0.0, -0.0, -0.0, 0.0, -0.0, 0.0, -0.0, 0.0, 0.01, 0.0, 0.02, 0.02, 0.0, 0.03, -0.25, -0.01, -0.27, 4.24, 4.24, -0.16, -0.16, 4.12, 4.12, -0.17, -0.16, 4.14, 4.14, -0.19, -0.17, 4.12, 4.11, -0.07], "structure": {"cell_A": [[4.361, 0.0, 0.0], [0.0, 6.167, 0.0], [0.0, 0.0, 50.4]], "symbols": "Zr Co Bi Zr Co Bi Zr Co Bi Zr Co Bi Zr Co Bi Zr Co Bi Zr Co Bi Zr Co Bi Zr Co Bi Zr Co Bi Zr Co Bi Bi Mn Mn Bi Bi Mn Mn Bi Bi Mn Mn Bi Bi Mn Mn Bi", "substrate_atoms": 33, "positions_from_the_learned_potential_A": [[4.36, 6.14, 7.06], [2.18, 4.61, 7.12], [4.36, 3.04, 6.69], [2.18, 3.11, 9.02], [4.36, 1.5, 9.06], [2.18, 0.03, 9.16], [0.0, 6.15, 11.29], [2.18, 4.62, 11.29], [4.36, 3.07, 11.24], [2.18, 3.08, 13.44], [0.0, 1.54, 13.44], [2.18, 0.0, 13.44], [0.0, 6.17, 15.62], [2.18, 4.63, 15.62], [0.0, 3.08, 15.62], [2.18, 3.08, 17.8], [0.0, 1.54, 17.8], [2.18, 0.0, 17.8], [0.0, 0.0, 19.98], [2.18, 4.63, 19.98], [0.0, 3.08, 19.98], [2.18, 3.08, 22.16], [0.0, 1.54, 22.16], [2.18, 0.0, 22.16], [0.0, 6.14, 24.3], [2.18, 4.61, 24.29], [4.36, 3.07, 24.36], [2.18, 3.07, 26.59], [0.0, 1.51, 26.53], [2.18, 6.17, 26.4], [0.0, 6.08, 28.5], [2.18, 4.59, 28.5], [0.0, 3.01, 28.96], [0.0, 3.18, 43.71], [2.18, 4.72, 42.51], [2.18, 1.64, 42.51], [0.0, 0.1, 41.31], [2.18, 3.18, 40.1], [0.0, 4.72, 38.9], [0.0, 1.64, 38.9], [2.18, 0.1, 37.7], [0.0, 3.18, 36.49], [2.18, 4.72, 35.29], [2.18, 1.64, 35.29], [0.0, 0.1, 34.09], [2.18, 3.18, 32.88], [0.0, 4.72, 31.68], [0.0, 1.64, 31.68], [2.18, 0.1, 30.48]], "relaxed_positions_A": [[4.36, 6.14, 7.06], [2.18, 4.61, 7.12], [4.36, 3.04, 6.69], [2.18, 3.11, 9.02], [4.36, 1.5, 9.06], [2.18, 0.03, 9.16], [0.0, 6.15, 11.29], [2.18, 4.62, 11.29], [4.36, 3.07, 11.24], [2.18, 3.08, 13.44], [0.0, 1.54, 13.44], [2.18, 0.0, 13.44], [0.0, 6.17, 15.62], [2.18, 4.63, 15.62], [0.0, 3.08, 15.62], [2.18, 3.08, 17.8], [0.0, 1.54, 17.8], [2.18, 0.0, 17.8], [0.0, 0.0, 19.98], [2.18, 4.63, 19.98], [0.0, 3.08, 19.98], [2.18, 3.08, 22.16], [0.0, 1.54, 22.16], [2.18, 0.0, 22.16], [0.0, 6.16, 24.32], [2.18, 4.63, 24.32], [4.36, 3.08, 24.36], [2.18, 3.09, 26.57], [0.0, 1.53, 26.54], [2.18, 6.19, 26.45], [0.0, 6.13, 28.59], [2.18, 4.65, 28.58], [0.0, 3.05, 28.87], [0.0, 3.17, 43.71], [2.18, 4.71, 42.5], [2.18, 1.62, 42.5], [0.0, 0.08, 41.3], [2.18, 3.17, 40.1], [0.0, 4.71, 38.89], [0.0, 1.62, 38.89], [2.18, 0.08, 37.69], [0.0, 3.17, 36.49], [2.18, 4.71, 35.27], [2.18, 1.62, 35.27], [0.0, 0.08, 34.08], [2.18, 3.16, 32.82], [0.0, 4.62, 31.59], [0.0, 1.66, 31.59], [2.18, 0.05, 30.72]], "largest_force_eV_per_A": 0.072}, "notes_on_the_results": {"warnings": ["Alone, the slab of ZrCoBi has states deep in its gap, as a face that isn't fully reconstructed does. Its bare levels, the dipole and the work may therefore be far from a real surface's, and so may the line-up where the crystals hardly bond."]}, "run_times": ["structure search with the learned potential PET-MAD and D3 (49 atoms): 111 s on 16 vCPUs (AMD EPYC).", "r²SCAN+rVV10 potentials and edges of a bulk crystal in our DFT code (3 atoms): 6 s on 16 vCPUs (AMD EPYC).", "HSE06 band edges of a bulk crystal in our DFT code (3 atoms): 12 s on 16 vCPUs (Intel Xeon).", "r²SCAN+rVV10 relaxation of a slab in our DFT code, 3 runs (16 to 49 atoms): 71 to 1,510 s each on 16 vCPUs (AMD EPYC, Intel Xeon).", "r²SCAN+rVV10 single point of a slab in our DFT code, 3 runs (16 to 49 atoms): 51 to 695 s each on 16 vCPUs (AMD EPYC, Intel Xeon)."]}